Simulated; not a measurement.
{"reaction": "IrH(PF3)4 + Cl → Ir(PF3)4 + HCl", "what": "Abstraction in the gas: Cl takes H from Ir.", "about": "One reaction of two uncharged molecules in the gas. The first is a precursor for atomic layer or chemical vapour deposition, a fragment of one or the product of its earlier exchanges, and the other a co-reactant, etchant, by-product or radical that it may meet. Such reactions run where doses overlap, and are only analogues of those on a surface. The reaction was listed by rule, so the same pair may react faster in another way, and its molecules may never have been made. Each is taken as a monomer, though some, such as BH3 and many of Al's, dimerise. Formulas show which atoms are joined, and no multiple bonds.", "method": {"program": "PySCF 2.15.1, in Gaussian basis sets with density fitting. Elements beyond Kr have scalar-relativistic core potentials, and lighter ones no relativity.", "search": "The learned potential OrbMol-v2 searched each molecule's shapes, conformers and spins. It sought the path from random guesses with the bonds half made, and by drawing the free molecules together, and followed each saddle down on both sides. Isomers of one complex are taken to interconvert freely.", "structures": "The lowest few forms of each molecule and the lowest path's saddles were relaxed in ωB97X-D3(BJ), in def2-TZVP with def2-SVP on C and H. So were that path's intermediates, and the reactants' complex and the deepest one where the potential binds them by over 34 kJ/mol, in one whole spin. That functional also gave the harmonic vibrations (by finite differences), the dipoles, the Mayer bond orders and the Hirshfeld charges, whose free atoms are spherical, spin-restricted Hartree–Fock ones.", "energies": "Single points on those structures in def2-TZVPD, with no counterpoise correction. ωB97M-V is the main method, and each molecule has the spin that is lowest in it. Open shells are unrestricted, and so is a singlet saddle, pair's complex or molecule with a partly filled d shell, where ωB97X-D3(BJ) finds that lower. Those states were tested for stability only in that functional, from which the others start. The d⁰ molecules of Cr, Ru and Os were tested too, unless a doubt says otherwise, but are taken as open shells only where all four functionals prefer that by 8 kJ/mol or more, since exact exchange favours it. Other singlet molecules are restricted and untested. r²SCAN has no exact exchange, and usually puts barriers too low. Spin–orbit coupling is left out, but for the levels of free O, OH and halogen atoms, which are from separate first-order PBE0 runs in our DFT code.", "thermal_terms": "Ideal gases at 1 bar, of rigid rotors with unscaled harmonic vibrations, each in one conformer. The entropy of modes under about 100 cm⁻¹ is damped by Grimme's formula. All the methods share these terms.", "rates": "Transition-state theory from the free reactants over each saddle, with Eckart's tunnelling. That is in series with their meeting, as hard spheres 5 Å across, and with the products' parting, by detailed balance with such a meeting (or for a single product, with its falling apart at kT/h). They're forward rates, in the limit of high pressure, with any complex in a steady state. An error of 10 kJ/mol changes one eightfold at 300 °C. The shared entropies' error can be tenfold too, and isn't in the spread."}, "known_errors": ["Against measurements on small molecules, ωB97M-V missed three of our five marks. Its reaction enthalpies are off by 7 kJ/mol on average (8%) in 27 cases with no transition metal, which passed, and by 20 (24%) in 14 with one, which missed. Its 16 rates of abstraction are off threefold on average, which passed. Its 12 other rates are off twentyfold, and their changes between like cases by 106%, which missed. The worst are its only two of transition metals: Ti(NMe2)4 with NH3 is ten million times too slow, for no known reason, and Fe(CO)4 with H2, which changes spin, 20,000 times too fast. Its 20 activation energies are off by 7 kJ/mol (42%), which missed. In that order CCSD(T), which lacks that Ti case, is off by 6%, 16%, elevenfold, eightfold and 21%. Four more cases have no calculated rate. Nearly all the rates are of silanes and germanes, and none is of Mo, W, Ru, Rh or Ir, nor of an exchange between centres, a silylation, an addition to an oxo or a transfer of O.", "In 47 random cases with a rate, most of them small, a separate search from other random starts gave one over ten times higher in 1 (2%), by 300,000 times, and over ten times lower in 2.", "DFT refines only the potential's lowest saddle for a stage, unless that fails. "], "molecules": {"IrH(PF3)4": {"spin": "singlet", "reacting_bonds": ["Ir–H 1.63 Å, order 0.72"], "charges_e": ["Ir -0.23"], "dipole_D": 0.54, "symmetry_number": 3}, "Cl": {"spin": "doublet", "dipole_D": 0.0, "symmetry_number": 1}, "Ir(PF3)4": {"spin": "doublet", "charges_e": ["Ir -0.24"], "dipole_D": 0.05, "symmetry_number": 4}, "HCl": {"spin": "singlet", "reacting_bonds": ["Cl–H 1.28 Å, order 0.99"], "charges_e": ["Cl -0.13"], "dipole_D": 1.26, "symmetry_number": 1}}, "reaction_enthalpy_at_298_K_kJ_mol": {"ωB97M-V": -79.6, "PW6B95-D3(BJ)": -93.2, "PBE0-D3(BJ)": -87.9, "r²SCAN-D4": -94.2, "range": "14.6 kJ/mol, 16% of their mean size", "signs": "agree"}, "of_which_zero_point_kJ_mol": -4.5, "reaction_entropy_at_298_K_J_mol_K": 27.7, "ωB97M-V_reaction_free_energy_at_1_bar_kJ_mol": {"100 °C": -89.9, "200 °C": -92.5, "300 °C": -95.0, "400 °C": -97.4}, "paths": [{"whole_spin": "doublet", "tries": 176, "path": "The lowest found. A lower one may exist.", "stages": [{"saddle_between": "the reactants' complex and the products' complex, by descents on the potential, whose saddle is like this one", "imaginary_mode_cm-1": "599i", "enthalpy_over_the_free_reactants_at_298_K_kJ_mol": {"ωB97M-V": -37.7, "PW6B95-D3(BJ)": -52.4, "PBE0-D3(BJ)": -55.4, "r²SCAN-D4": -69.7, "range": "32.0 kJ/mol, 59% of their mean size", "signs": "agree"}, "of_which_zero_point_kJ_mol": -5.0, "entropy_at_298_K_J_mol_K": -121.1, "parting": ["Ir–H 1.71 Å, order 0.47"], "forming": ["Cl–H 1.74 Å, order 0.32"], "other_bonds_between_the_two": ["Ir–Cl 3.04 Å, order 0.24"], "charge_on_the_first_reactants_atoms_e": 0.22, "spin_on_them": 0.55, "structure_Å": "Ir 0.00 0.00 0.00; F -2.53 -1.66 1.35; P -1.99 -1.03 0.04; F -3.24 -0.18 -0.33; F -2.20 -2.21 -0.93; F 0.06 2.44 2.19; P -0.76 1.83 1.01; F -0.94 3.13 0.17; F -2.16 1.80 1.68; F 0.08 1.93 -2.62; P 0.36 0.48 -2.12; F -0.43 -0.29 -3.22; F 1.79 0.31 -2.71; F 3.17 -0.68 0.30; P 2.01 0.11 0.97; F 2.22 -0.33 2.44; F 2.69 1.51 1.06; H 0.54 -1.56 -0.43; Cl 0.66 -2.88 0.70"}], "lowest_complexes_found": [{"what": "the reactants' complex", "enthalpy_over_the_free_reactants_at_298_K_kJ_mol": {"ωB97M-V": -107.2, "PW6B95-D3(BJ)": -116.1, "PBE0-D3(BJ)": -110.8, "r²SCAN-D4": -123.3, "range": "16.1 kJ/mol, 14% of their mean size", "signs": "agree"}, "entropy_at_298_K_J_mol_K": -122.8, "parting": ["Ir–H 1.62 Å, order 0.70"], "forming": ["Cl–H 3.48 Å, order 0.00"], "other_bonds_between_the_two": ["Ir–Cl 2.80 Å, order 0.40", "P–Cl 3.09 Å, order 0.12"], "charge_on_the_first_reactants_atoms_e": 0.32, "spin_on_them": 0.65}]}], "rates": {"°C": [100, 200, 300, 400], "log10_rate_constant_cm3_per_molecule_and_s": {"ωB97M-V": [-9.4, -9.4, -9.5, -9.7], "PW6B95-D3(BJ)": [-9.4, -9.4, -9.3, -9.3], "PBE0-D3(BJ)": [-9.4, -9.4, -9.3, -9.3], "r²SCAN-D4": [-9.4, -9.4, -9.3, -9.3], "range": [0.0, 0.0, 0.2, 0.4]}, "ωB97M-V_log10_chance_per_collision": [0.0, -0.1, -0.2, -0.4], "ωB97M-V_limited_at_300_°C_by": "the reactants' meeting, so this is only a ceiling, and the need to line up can make the real rate far lower", "ωB97M-V_tunnelling_factor_at_the_highest_saddle": [1.0, 1.0, 1.0, 1.0]}, "doubts": ["An open 5d shell has strong spin–orbit coupling, which is left out, and can move these energies by tens of kJ/mol.", "Some of these results are doubtful; see the notes after them."], "notes_on_the_results": {"doubts": ["Its highest saddle lies below the free reactants in electronic energy, where transition-state theory overstates the rate. No barrier was sought on the way into the complex before it."]}, "run_times": ["search over shapes, conformers and spins, with the learned potential OrbMol-v2, 3 runs (2 to 18 atoms): 10 to 39 s each on 4 vCPUs (AMD EPYC, Intel Xeon).", "ωB97X-D3(BJ) relaxations and vibrations, and single points in four functionals, in PySCF, 2 runs (17 to 18 atoms): 4,472 to 9,120 s each on 32 vCPUs (AMD EPYC).", "ωB97X-D3(BJ) relaxations and vibrations, and single points in four functionals, in PySCF, 2 runs (1 to 2 atoms): 4 to 8 s each on 4 vCPUs (AMD EPYC).", "search for a reaction's path, with the learned potential OrbMol-v2, 2 runs (19 atoms): 554 to 1,388 s each on 16 vCPUs (AMD EPYC).", "ωB97X-D3(BJ) saddle search and vibrations, and single points in four functionals, in PySCF (19 atoms): 12,212 s on 32 vCPUs (AMD EPYC).", "ωB97X-D3(BJ) relaxation of a complex, its vibrations, and single points in four functionals, in PySCF (19 atoms): 11,852 s on 32 vCPUs (AMD EPYC)."]}